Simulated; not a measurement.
{"title": "Diffusion of Ru through HfB₂, as an interstitial", "series": ["Guests in HfB₂, between the sites", "Ru in conducting borides, oxides and phosphides, between the sites"], "method": "Plane-wave PAW DFT in our DFT code, in a neutral periodic cell of the ideal crystal, of fixed size, at 0 K, with no zero-point energy or spin–orbit coupling. The learned potential PET-OMat-S 1.0 proposed starting structures, and gives none of the values. r²SCAN relaxed them with quicker settings: a 2×2×2 k-mesh, a smearing of 0.2 eV, coarser grids, larger cores for a host's late metals, and plane waves that fade out around 390 eV. r²SCAN's energies are single points at those structures, on a 5×5×5 mesh (interpolated from a coarser one) with that cutoff at 450 eV and a search for lower electronic and magnetic states, and are extrapolated from a smearing of 0.1 eV to none. PBEsol, RPBE and optB86b-vdW gave single points on the coarse mesh, with spin only where r²SCAN has moments and with those structures stretched to each one's own lattice, and take r²SCAN's correction for the mesh. HSE06 did likewise at r²SCAN's lattice, for r²SCAN's lowest form and highest saddle alone, though a hybrid on so coarse a mesh is unreliable in a conductor.", "search": "The potential found 12 forms and tried 80 paths between them. r²SCAN then made 24 relaxations, screened the saddles that could matter by single points, and made 17 climbing-image elastic bands, from bent starts. No saddle's vibrations were calculated. The search lets the guest push out a host atom that stays near, but adds no other defect to the ideal crystal. This is diffusion through the perfect lattice, while in a real film grain boundaries are often much faster.", "definitions": "The migration barrier is the highest saddle of the lowest path found on which the guest can travel without end, over the defect's lowest form. The highest saddle over the guest's own element is the solution energy plus the barrier. The guest comes from hexagonal close-packed Ru. A relaxation volume is by how much the defect would swell the crystal at a fixed shape (which the bulk modulus also assumes), and directions are on the conventional cell's three axes.", "known_errors": "Interstitials' barriers in compounds haven't been checked against measurements. In tests, a final mesh 1.6 times as dense moved 9 barriers by 0.01 eV on average (0.4% of their size, and 0.03 eV at most), and 21 vacancies' formation energies by 0.03 eV on average (1.4% of their size, and 0.13 eV at most). Cells of twice the size moved 14 barriers by 0.09 eV on average (3.0% of their size, and 0.39 eV at most), and 12 vacancies' formation energies by 0.07 eV on average (2.3% of their size, and 0.29 eV at most). VASP in our DFT code's place moved 7 barriers by 0.01 eV on average (0.3% of their size, and 0.02 eV at most), and 4 vacancies' formation energies by 0.01 eV on average (0.3% of their size, and 0.02 eV at most). The search can miss a lower path or form. Of 53 routes that a test searched again, twice as hard and with other potentials, 4 ended with a saddle or a resting form over 0.1 eV lower, and 2 with one that much higher, by up to 23% of the barrier. ", "host": {"name": "HfB₂", "structure": "AlB₂ type", "space_group": "P6/mmm (191)", "r²SCAN lattice constants, Å": [3.137, 3.137, 3.479], "r²SCAN bulk modulus, GPa": 258, "supercell": "192 sites, at least 12.55 Å from their images", "formation energy, eV per atom": {"r²SCAN": -1.07, "PBEsol": -1.08, "RPBE": -0.98, "optB86b-vdW": -1.04}, "r²SCAN mean Bader charges, e": {"Hf": 1.69, "B": -0.85}, "r²SCAN chemical potentials, in eV from the pure elements'": {"Hf-rich": {"Hf": 0.0, "B": -1.6}, "B-rich": {"Hf": -3.21, "B": 0.0}}}, "values": {"migration barrier, eV": {"r²SCAN": 2.57, "PBEsol": 2.38, "RPBE": 2.68, "optB86b-vdW": 2.49, "HSE06": 2.81}, "solution energy, eV": {"r²SCAN": 9.58, "PBEsol": 9.8, "RPBE": 9.07, "optB86b-vdW": 9.48}, "highest saddle over the guest's own element, eV": {"r²SCAN": 12.15, "PBEsol": 12.18, "RPBE": 11.75, "optB86b-vdW": 11.97}, "directions": "That barrier is for travel within the (0 0 1) plane or any equivalent.", "migration barrier in all three dimensions (an upper bound), eV": {"r²SCAN": 3.4, "PBEsol": 3.26, "RPBE": 3.33, "optB86b-vdW": 3.31}, "with the guest never resting on a host atom's site": {"lowest such form over the lowest of all, eV": {"r²SCAN": 2.14, "PBEsol": 2.11, "RPBE": 2.13, "optB86b-vdW": 2.19}, "migration barrier from that form, eV": {"r²SCAN": 0.43, "PBEsol": 0.27, "RPBE": 0.55, "optB86b-vdW": 0.31}}, "agreement": "r²SCAN, PBEsol, RPBE and optB86b-vdW put the migration barrier from 2.38 to 2.68 eV, a spread of 12% of r²SCAN's value."}, "rates": {"about": "Each is log₁₀ of a rate in s⁻¹, as ν exp(−E/kT) with that functional's energy. ν is 2.5 THz, the frequency in a sine-shaped well of the limiting hop's r²SCAN height, length and mass. That leaves out the entropy and the number of equivalent hops, which can add two or more decades, and an error of 0.1 eV is 0.75 decades at 400 °C.", "one interstitial's passages over the highest saddle": {"100 °C": {"r²SCAN": -22.3, "PBEsol": -19.8, "RPBE": -23.8, "optB86b-vdW": -21.2}, "400 °C": {"r²SCAN": -6.9, "PBEsol": -5.4, "RPBE": -7.7, "optB86b-vdW": -6.3}, "800 °C": {"r²SCAN": 0.3, "PBEsol": 1.2, "RPBE": -0.2, "optB86b-vdW": 0.7}}}, "the lowest form, in r²SCAN": {"form": "The guest is on a site of B, 0.07 Å from its centre. Empty or shared site: B (1.7 Å from the guest). An atom of B (2.0 Å from the guest) lies off the sites, 1.46 Å from an atom of B. An atom of B (2.0 Å from the guest) lies off the sites, 1.46 Å from an atom of B.", "guest's nearest atoms' distances, Å": {"B": [2.01, 2.01, 2.05, 2.05], "Hf": [2.6, 2.6]}, "guest's moment, μB": 0.0, "relaxation volume, Å³": 29.4, "atoms around the guest (x y z from it, Å)": "B -0.73 1.87 0.00; B 0.73 1.88 0.00; B 1.76 -1.05 0.00; B -1.76 -1.05 0.00; Hf 0.00 -1.90 1.78; Hf 0.00 -1.90 -1.78; Hf 1.69 0.83 1.84; Hf 1.69 0.83 -1.84; Hf -1.69 0.83 -1.84; Hf -1.69 0.83 1.84; B 3.23 -0.09 0.00; B -3.23 -0.09 0.00; B -1.62 -2.80 0.00; B 1.61 -2.80 0.00; B 1.93 2.80 0.00; B -1.93 2.80 0.00; B 0.00 -0.07 -3.48; B 0.00 -0.07 3.48"}, "the highest saddle, in r²SCAN": {"on a hop in which": "the guest moves 1.57 Å", "guest's nearest atoms' distances, Å": {"B": [1.99, 2.13, 2.17, 2.32, 2.55], "Hf": [2.1, 2.23, 2.54]}, "guest's Bader charge, e": -0.73, "guest's Bader volume, Å³": 13.4, "guest's moment, μB": 0.0, "relaxation volume, Å³": 26.2, "atoms around the guest (x y z from it, Å)": "B -0.22 0.69 1.86; Hf 2.02 -0.49 -0.28; B -0.22 -1.28 1.68; B -0.23 0.63 -2.06; Hf -2.17 -0.41 -0.29; B -0.20 -1.22 -1.97; Hf -0.23 2.52 -0.23; B 1.37 1.47 1.56; B -1.78 1.50 1.59; B 1.39 1.48 -1.98; Hf -0.18 -2.98 -0.20; B 1.41 -2.15 1.57; B -1.80 1.51 -2.01; B -1.79 -2.15 1.57; B 1.43 -2.15 -2.00; B -1.79 -2.14 -1.99; B 3.00 0.58 1.59"}, "path": {"about": "Energies here are r²SCAN's with the quicker settings, over form A, which is the lowest with the final ones. These hops can be repeated without end, and each round advances the guest by 1.57 Å along [1 1 0] on average.", "forms": {"A": {"energy, eV": 0.0, "form": "The guest is on a site of B, 0.07 Å from its centre. Empty or shared site: B (1.7 Å from the guest). An atom of B (2.0 Å from the guest) lies off the sites, 1.46 Å from an atom of B. An atom of B (2.0 Å from the guest) lies off the sites, 1.46 Å from an atom of B."}, "B": {"energy, eV": 2.39, "form": "The guest lies off the sites, 1.45 Å from the nearest."}}, "hops": [{"from": "B", "to": "B", "in which": "the guest moves 1.57 Å", "top, eV": 2.7}]}, "run_times": ["r²SCAN relaxation of the perfect supercell, in our DFT code (192 atoms): 156 s on 16 vCPUs (AMD EPYC).", "r²SCAN single points at the full cutoff, on the fine mesh with a search for lower electronic states, and on the coarse mesh, in our DFT code, 6 runs (192 to 193 atoms): 1,441 to 1,682 s each on 32 vCPUs (AMD EPYC 9755, Intel Xeon).", "single points in PBEsol, RPBE, optB86b-vdW, in our DFT code, 2 runs (192 to 193 atoms): 279 to 1,980 s each on 8 vCPUs (AMD EPYC, Intel Xeon).", "relaxations of a reference crystal or molecule in each functional, in our DFT code, 8 runs (2 to 36 atoms): 6 to 37 s each on 8 vCPUs (AMD EPYC).", "a search for forms and paths with the learned potential PET-OMat-S 1.0, which only proposes structures (193 atoms): 2,825 s on 8 vCPUs (AMD EPYC).", "a stretch of the search for the lowest path, which is many r²SCAN relaxations and elastic bands, in our DFT code, 8 runs (193 atoms): 2,597 to 5,286 s each on 16 vCPUs (AMD EPYC, AMD EPYC 9755).", "single points in HSE06, in our DFT code (193 atoms): 6,456 s on 32 vCPUs (AMD EPYC 9755)."]}